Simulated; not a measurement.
{"subject": "Segregation of Cu to the Σ3 (111)[1-10] symmetric tilt boundary of Ir (fcc)", "series": ["Guests at the Σ3 (111)[1-10] symmetric tilt boundary of Ir (fcc), in which the guest changes", "Cu at the grain boundaries of Ir (fcc), in which the boundary changes", "Cu at the Σ3 (111)[1-10] symmetric tilt boundary of fcc metals, in which the host changes"], "method": "Plane-wave PAW r²SCAN, at a cutoff of 570 eV, with no spin–orbit coupling, zero-point energy or entropy. The periodic cell has 144 sites and one guest for every 0.77 nm² of the boundary, 9.4 Å from its images. Its size is fixed, and its second boundary, whose atoms are held, is 13.3 Å away. The learned potential PET-MAD proposed forms at the boundary from 15 starts. r²SCAN relaxed 2 of those forms, mostly the likeliest to be lowest. The perfect crystal, in a cell of 108 sites, was searched likewise. The starts had the guest both on sites and in holes, and an atom that it replaces goes to the perfect crystal. A guest beside a vacancy wasn't tried, and a large one may lie lower there. Relaxations ran to 0.015 eV/Å, looser than the program's default, on 6 k-points with a Gaussian smearing of 0.25 eV. Each energy is a single point on 30 k-points, at a smearing of 0.15 eV, with a search for lower electronic states, extrapolated to no smearing. In those the program solves a few k-points and interpolates to the rest, which isn't its default, and the search's trials take a coarser mesh. The other cells' meshes are about as dense. The other methods are such single points on r²SCAN's lowest structures, scaled to their own volume of Ir: PBEsol (360 eV, lengths × 0.9959) and RPBE (360 eV, lengths × 1.011). Neighbours are an element's atoms up to 1.25 times as far as its nearest. A segregation energy is a form's energy less that of the guest's lowest form in the perfect crystal, so a negative one means that the boundary binds it. Whether the guest would dissolve or precipitate isn't tested.", "known_errors": "In our tests on 14 cases in metals, twice the area moved the lowest segregation energy by 0.04 eV on average (6% of the mean size, and at most 0.20 eV), and the change in the work of separation by 0.05 eV on average (5% of the mean size, and at most 0.39 eV). Harder searches on other potentials found a form over 0.05 eV lower, in the bulk or at the boundary, in none of 40 random cases, and on the faces in 1 of 40.", "lab_check": "This sort missed its lab check, of segregation energies in metals. Differences between guests' enthalpies in one metal were off by 0.43 eV, or 139% of their measured size. The median of three of our higher-energy boundaries stood for a polycrystal. Ours is the lowest site's energy at 0 K, while a measurement is made hot, and averages over many sites.", "clean_boundary": {"method": "r²SCAN", "crystal": "fcc", "sigma": 3, "disorientation_deg": 60.0, "excess_volume_A": 0.0, "work_of_separation_J_m2": 4.87, "roomiest_hole_radius_A": 1.93, "roomiest_hole_radius_in_the_bulk_A": 1.92, "repeat_in_coincidence_cells": 1, "found_by": "A search of 3,887 trials on interatomic potentials, ranked by the learned PET-MAD, varied the grains' slide, the boundary's number of atoms and its repeat, at the crystal's composition. r²SCAN relaxed the lowest candidates, and this is the lowest of those that ended soundly, or the simplest that ties with it."}, "in_the_perfect_crystal": [{"form": "in place of Ir", "r²SCAN": {"site_without_the_guest": {"neighbours": "12 Ir at a mean 2.72 Å", "Voronoi_volume_A3": 14.2}, "guest_to_neighbours_A": {"Ir": [2.71, 2.71, 2.71, 2.71, 2.71, 2.72, 2.72, 2.72, 2.72, 2.72, 2.72, 2.72]}, "guest_Voronoi_volume_A3": 14.2, "largest_move_of_the_host_A": 0.02, "guest_Bader_charge_e": 0.39}}], "at_the_boundary": [{"form": "in place of Ir, on the plane", "such_places_per_nm2": 15.62, "r²SCAN": {"site_without_the_guest": {"neighbours": "12 Ir at a mean 2.73 Å", "Voronoi_volume_A3": 14.3}, "guest_to_neighbours_A": {"Ir": [2.71, 2.71, 2.72, 2.72, 2.72, 2.72, 2.72, 2.72, 2.72, 2.72, 2.72, 2.72]}, "guest_Voronoi_volume_A3": 14.2, "largest_move_of_the_host_A": 0.02, "guest_Bader_charge_e": 0.39, "segregation_energy_eV": -0.22}}, {"form": "in place of Ir, 2.2 Å from the plane", "such_places_per_nm2": 31.24, "r²SCAN": {"site_without_the_guest": {"neighbours": "12 Ir at a mean 2.72 Å", "Voronoi_volume_A3": 14.2}, "guest_to_neighbours_A": {"Ir": [2.7, 2.71, 2.71, 2.71, 2.71, 2.71, 2.71, 2.71, 2.71, 2.73, 2.73, 2.73]}, "guest_Voronoi_volume_A3": 14.1, "largest_move_of_the_host_A": 0.03, "guest_Bader_charge_e": 0.41, "segregation_energy_eV": -0.11}}], "lowest_form": {"segregation_energy_eV": {"r²SCAN": -0.22, "PBEsol": -0.22, "RPBE": -0.2}, "agreement": "The methods agree on the sign. In r²SCAN, PBEsol and RPBE the boundary binds the guest. They span 0.02 eV, or 9% of the largest."}, "cohesion": {"method": "The cell is parted at the weakest cut that was found for the clean boundary (others may be as weak) by 13 Å of vacuum, with a dipole correction, and relaxed. The change in the work of separation is the guest's energy on the faces less that in its lowest form at the boundary (Rice and Wang's measure), so a positive one strengthens it and a negative one embrittles it. This is ideal brittle parting, with no plasticity, and it matters only as far as the guest gathers there. r²SCAN relaxed 3 of the potential's forms on the faces.", "lab_check": "This sort passed its lab check, of the sign of a guest's effect on cohesion in metals. Most of those measurements are loose, and the size of the change is unchecked.", "with_the_guest_in_its_lowest_form_on_or_just_under_either_face": {"form": "in place of Ir, in the outermost plane of a face", "r²SCAN": {"site_without_the_guest": {"neighbours": "9 Ir at a mean 2.70 Å"}, "guest_to_neighbours_A": {"Ir": [2.73, 2.73, 2.73, 2.73, 2.73, 2.73, 2.75, 2.75, 2.75]}, "largest_move_of_the_host_A": 0.02, "guest_Bader_charge_e": 0.33, "change_in_work_function_eV": -0.04, "segregation_energy_eV": -0.34}, "change_in_work_of_separation_eV_per_guest": {"r²SCAN": -0.11, "PBEsol": -0.16, "RPBE": -0.17}, "at_this_coverage": {"r²SCAN": {"J_m2": -0.02, "percent_of_the_clean_work": -0.5}}, "agreement": "The methods agree on the sign. In r²SCAN, PBEsol and RPBE it lowers the work of separation of the boundary. They span 0.06 eV, or 35% of the largest."}, "with_the_guest_left_where_that_cut_finds_it": "the same form"}, "structure": {"about": "The lowest form at the boundary, relaxed in r²SCAN, in Å, from the guest outwards. The boundary is normal to z.", "cell": [[8.156, -4.709, 0.0], [8.156, 4.709, 0.0], [0.0, 0.0, 26.646]], "atoms": "Cu 0.00 0.00 0.00; Ir 2.71 -0.01 0.00; Ir 1.36 -2.35 0.00; Ir -2.72 -0.01 0.00; Ir -1.35 2.35 0.00; Ir 1.35 2.36 0.00; Ir -1.36 -2.35 0.00; Ir 1.35 0.78 -2.22; Ir 1.35 0.78 2.22; Ir 0.00 -1.57 -2.22; Ir -1.36 0.78 2.22; Ir -1.36 0.78 -2.22; Ir 0.00 -1.57 2.22; Ir 2.70 -1.56 -2.22; Ir 2.71 -1.56 2.22; Ir 0.00 3.13 2.22; Ir -2.71 -1.56 2.22; Ir 0.00 3.13 -2.22; Ir -2.71 -1.56 -2.22; Ir 1.36 -0.78 4.43; Ir 1.36 -0.78 -4.43; Ir -1.36 -0.78 -4.43; Ir 0.00 1.57 -4.43; Ir 0.00 1.57 4.43; Ir -1.36 -0.78 4.43; Ir 4.08 -2.35 0.00; Ir 4.07 0.79 -2.22; Ir 1.35 -3.92 -2.22; Ir 0.00 4.71 0.00; Ir 4.07 0.79 2.22; Ir -4.08 -2.35 0.00; Ir 1.35 -3.92 2.22; Ir 2.72 3.14 -2.22; Ir -1.36 -3.92 -2.22; Ir 2.72 3.14 2.22; Ir -1.36 -3.92 2.22; Ir -2.72 3.14 2.22; Ir -4.08 0.79 2.22; Ir -2.72 3.14 -2.22; Ir -4.08 0.79 -2.22; Ir 2.72 1.57 4.43; Ir 2.72 1.57 -4.43; Ir 0.00 -3.14 -4.43; Ir 0.00 -3.14 4.43; Ir -2.72 1.57 -4.43; Ir -2.72 1.57 4.43; Ir 5.44 0.00 0.00; Ir -5.44 0.00 0.00; Ir 4.07 -0.78 4.43; Ir 2.71 -3.14 4.43; Ir 4.07 -0.78 -4.43; Ir 2.71 -3.14 -4.43; Ir 1.36 3.92 4.43; Ir -2.72 -3.14 -4.43; Ir 1.36 3.92 -4.43; Ir -2.72 -3.14 4.43; Ir -4.08 -0.78 -4.43; Ir -4.08 -0.78 4.43; Ir 0.00 0.00 -6.66; Ir 0.00 0.00 6.66; Ir 1.36 -2.35 -6.66; Ir 2.72 0.00 -6.66; Ir 2.72 0.00 6.66; Ir 1.36 -2.35 6.66; Ir -1.36 -2.35 -6.66; Ir 1.36 2.36 -6.66; Ir 1.36 2.36 6.66; Ir -2.72 0.00 -6.66; Ir -1.36 2.36 -6.66; Ir -1.36 -2.35 6.66; Ir -1.36 2.36 6.66; Ir -2.72 0.00 6.66; Ir 0.00 -4.70 -6.65; Ir 4.07 2.35 6.65; Ir 4.07 2.35 -6.65; Ir 0.00 -4.70 6.65; Ir -4.08 2.35 -6.65; Ir -4.08 2.35 6.65; Ir 6.79 -0.79 4.43; Ir 6.79 -0.79 -4.43; Ir 5.44 0.00 -6.66; Ir 5.44 0.00 6.66; Ir -5.44 0.00 -6.66; Ir -5.44 0.00 6.66; Ir 0.00 -1.57 -8.88; Ir -1.36 0.79 -8.88; Ir 1.36 0.79 -8.88; Ir 0.00 -1.57 8.88; Ir 1.36 0.79 8.88; Ir -1.36 0.79 8.88; Ir 2.72 -1.57 -8.88; Ir 2.72 -1.57 8.88; Ir -2.72 -1.57 -8.88; Ir -2.72 -1.57 8.88; Ir 0.00 3.14 8.88; Ir 0.00 3.14 -8.88; Ir 1.36 -3.92 -8.88; Ir 4.08 0.79 -8.88; Ir 4.08 0.79 8.88; Ir 1.36 -3.92 8.88; Ir -1.36 -3.92 -8.88; Ir -1.36 -3.92 8.88; Ir 2.72 3.14 8.88; Ir -4.08 0.79 8.88; Ir -4.08 0.79 -8.88; Ir 5.44 -1.57 -8.88; Ir 5.44 -1.57 8.88; Ir -5.44 -1.57 -8.88; Ir -1.36 -0.78 -11.09; Ir 1.36 -0.78 -11.09; Ir 0.00 1.57 -11.09; Ir 1.36 -0.78 11.09; Ir -1.36 -0.78 11.09; Ir 0.00 1.57 11.09; Ir 0.00 -3.14 -11.09; Ir 2.72 1.57 -11.09; Ir -2.72 1.57 -11.09; Ir 0.00 -3.14 11.09; Ir 2.72 1.57 11.09; Ir -2.72 1.57 11.09; Ir 4.08 -0.78 -11.09; Ir 2.72 -3.14 -11.09; Ir -2.72 -3.14 -11.09; Ir -4.08 -0.78 -11.09; Ir 4.08 -0.78 11.09; Ir 2.72 -3.14 11.09; Ir -2.72 -3.14 11.09; Ir -4.08 -0.78 11.09; Ir 6.80 -0.78 -11.09; Ir 6.80 -0.78 11.09; Ir -6.80 -0.78 -11.09; Ir -6.80 -0.78 11.09; Ir 0.00 0.00 -13.32; Ir 1.36 -2.35 -13.32; Ir -1.36 -2.35 -13.32; Ir 2.72 0.00 -13.32; Ir -2.72 0.00 -13.32; Ir 1.36 2.36 -13.32; Ir -1.36 2.36 -13.32; Ir 4.08 -2.35 -13.32; Ir 0.00 -4.71 -13.32; Ir -4.08 -2.35 -13.32; Ir 5.44 0.00 -13.32; Ir -5.44 0.00 -13.32"}, "run_times": ["relaxations with the learned potential PET-MAD, which propose the guest's sites, 3 runs (108 to 144 atoms): 98 to 168 s each on 16 vCPUs (AMD EPYC, Intel Xeon).", "r²SCAN relaxation, 3 runs (108 to 109 atoms): 135 to 273 s each on 8 vCPUs (AMD EPYC).", "r²SCAN single point, with a search for lower electronic states, in the DFT code, 4 runs (108 to 144 atoms): 302 to 9,156 s each on 16 vCPUs (AMD EPYC, Intel Xeon).", "r²SCAN single point, with a search for lower electronic states, in the DFT code, 2 runs (108 to 144 atoms): 42 to 113 s each on one H200.", "PBEsol stresses of the perfect crystal, for its lattice, in the DFT code (1 atoms): 5 s on 16 vCPUs (AMD EPYC).", "PBEsol single point, with a search for lower electronic states, in the DFT code, 2 runs (108 atoms): 196 to 259 s each on 8 vCPUs (AMD EPYC).", "RPBE stresses of the perfect crystal, for its lattice, in the DFT code (1 atoms): 5 s on 16 vCPUs (AMD EPYC).", "RPBE single point, with a search for lower electronic states, in the DFT code, 2 runs (108 atoms): 175 to 384 s each on 8 vCPUs (AMD EPYC).", "r²SCAN relaxation, 9 runs (144 to 145 atoms): 202 to 1,130 s each on 16 vCPUs (AMD EPYC, Intel Xeon, Intel Xeon 6975P-C).", "PBEsol single point, with a search for lower electronic states, in the DFT code, 4 runs (144 atoms): 724 to 1,388 s each on 16 vCPUs (AMD EPYC, Intel Xeon 6975P-C, Intel Xeon Platinum 8488C).", "RPBE single point, with a search for lower electronic states, in the DFT code, 4 runs (144 atoms): 753 to 1,370 s each on 16 vCPUs (AMD EPYC, Intel Xeon, Intel Xeon 6975P-C).", "r²SCAN single point, with a search for lower electronic states, in the DFT code, in which at least one calculation stopped for want of memory, 2 runs: 220 to 285 s each on 16 vCPUs (Intel Xeon).", "r²SCAN single point, with a search for lower electronic states, in the DFT code, 2 runs (144 atoms): 3,836 to 4,497 s each on 32 vCPUs (Intel Xeon)."]}